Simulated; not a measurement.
{"material": "R-3m HgIn(11-20) on I-42d ZnSnSb₂(100)", "family": "metals on semiconductors and insulators", "design": {"substrate": "ZnSnSb2", "film": "HgIn", "fit": 1}, "method": "One abrupt interface between two stoichiometric slabs in vacuum, at 0 K, with the film strained to the substrate. Indices are on the axes of each space group's standard setting. Each crystal was relaxed beforehand in r²SCAN+rVV10 in VASP. The learned potential PET-MAD ranked its faces and endings, and with D3 chose the arrangement, and but for magnetic metals and some other magnets set the film's thinning and inner displacements and each slab's far face, which DFT holds as they are. r²SCAN+rVV10 in our DFT code (PAW, 480 eV, dipole correction) relaxed up to 6 Å on each side of the interface, and the same atoms of each slab alone, for up to three pairs of endings. The values are those of the pair with the highest work of separation less the cost of its two cuts, which is the potential's less what the bare slabs gain in DFT. Band edges are those of the unstrained bulk crystals in HSE06, plus any spin–orbit shift from r²SCAN in VASP, lined up by the atoms' potentials in each slab's middle, and followed to the interface along any field there.", "check_against_measurements": {"summary": "The barriers were compared with published measurements on 249 pairs, whatever face was measured and with a pair's two barriers related by its measured gap, and were 0.45 eV off for electrons and 0.53 for holes (root mean square), with the largest misses on wide gaps. Their differences between two substrates under one metal beat predicting none, though for electrons only narrowly without the gaps of over 5 eV, but those between two metals on one substrate didn't: they were 0.44 eV off against 0.38, though 70% of those measured at 0.2 eV or more had the right sign. The works were compared with those of 62 pairs, mostly from liquid drops on ceramics or glass and then raised by 28% (the median by which the solid metals' calculated surface energies exceed their liquids' measured surface tensions), and were 0.76 J/m² too high on average, most of all on nitrides, SiC and diamond, and their differences were worse than predicting none (1.04 against 0.54 J/m²). The dipole is unchecked. Where two metals' barriers were calculated to differ by 0.65 eV or more, the measured difference was typically a third of that, so a ranking of metals is the calculation's, and may not hold in real contacts. The 25 electron barriers that were calculated at 0.6 eV or less, with 1.5 eV or more for holes, were 0.5 eV too low on average. About a fifth of the library was added after this comparison: most of its magnets, ordered alloys and semimetals, every crystal of over 24 atoms, and those with Pr, Nd or a noble gas. Eleven electron barriers with those metals, seven of them Cr's, were then 0.77 eV off, or 0.43 without Cr on BN, which was 2.2 eV too low. Three more were stopped unfinished.", "properties": {"electron barrier": {"bar": "missed, with an error in a change of substrate of 0.63 eV, against a bar of 0.40 and 1.31 for predicting no change", "least_change_taken_as_resolved": "0.65 eV"}, "hole barrier": {"bar": "missed, with an error in a change of substrate of 0.80 eV, against a bar of 0.40 and 1.71 for predicting no change", "least_change_taken_as_resolved": "0.8 eV"}}, "failed": {"a barrier's change between two metals on one substrate": "an error of 0.44 eV, against a bar of 0.40 and 0.38 for predicting no change", "work of separation": "an error in a change of 1.04 J/m², against a bar of 0.45 and 0.54 for predicting no change"}}, "warnings": ["Nothing tests how far the two crystals would react in time, or whether this interface could be grown. Other faces, endings or oxygen contents can give very different values."], "caution": "Some of these results are doubtful; see the notes after them.", "substrate": {"formula": "ZnSnSb2", "space_group": "I-42d", "lattice_lengths_A": [6.287, 6.287, 12.616], "face": "(100)", "cells_in_the_ending": 1, "outer_planes_before_relaxing": "Sb₂, Zn₂Sn₂ at 1.7 Å (the cut goes through a plane of Sb₃, and leaves it partly filled, with Sb₂)", "on_the_relaxed_bare_face": "each element's outermost atom lies at a depth of 0.0 Å for Sb, 1.7 Å for Sn and 1.8 Å for Zn", "hse06_gap_eV": 0.36, "r2scan_rvv10_gap_without_spin_orbit_coupling_eV": 0.23, "spin_orbit_coupling_included": true, "bare_ionisation_energy_eV": 4.48, "bare_electron_affinity_eV": 4.12}, "film": {"formula": "HgIn", "space_group": "R-3m", "lattice_lengths_A": [3.67, 3.67, 12.975], "face": "(11-20)", "cells_in_the_ending": 1, "outer_planes_before_relaxing": "HgIn, HgIn at 1.8 Å", "on_the_relaxed_bare_face": "each element's outermost atom lies at a depth of 0.0 Å for Hg and 0.1 Å for In", "note": "The lattice lengths are the unstrained crystal's, and the bare levels the strained film's.", "bare_work_function_eV": 4.05}, "fit": "3 cells of HgIn(11-20) on 1 of ZnSnSb₂(100), with [1-100] along [010], in 79.3 Å² and 98 atoms; the film is strained by −1.1% and −2.8% in the plane and +3.2% along its normal", "values": {"electron_barrier_eV": 0.28, "hole_barrier_eV": 0.08, "work_of_separation_J_per_m2": 0.85, "shortest_distance_across_A": 2.71, "interface_dipole_eV": -0.35}, "standard_errors": {}, "definitions": {"electron_barrier_eV": "The substrate's conduction edge less the Fermi level.", "hole_barrier_eV": "The Fermi level less the substrate's valence edge.", "work_of_separation_J_per_m2": "The energy to part the interface into two relaxed slabs, with the film still strained.", "shortest_distance_across_A": "The shortest distance between an atom of the substrate and one of the film.", "interface_dipole_eV": "How far joining raises the film's levels against the substrate's, from where a common vacuum level puts them."}, "search": ["the learned potential PET-MAD, with D3's dispersion, relaxed 32 placings, and has a work of separation of 0.87 J/m² for this one", "ZnSnSb₂ ends, before relaxing and in one cell of its face, in Sb₂, Zn₂Sn₂ at 1.7 Å (the cut goes through a plane of Sb₃, and leaves it partly filled, with Sb₂)", "HgIn ends, before relaxing and in one cell of its face, in HgIn, HgIn at 1.8 Å"], "other_endings": [], "bonding": "shortest distance across 2.71 Å (Hg–Zn, the film's atom first); contacts within 1.17 times their covalent radii and 0.7 Å of both atoms' shortest: Hg–Zn 3.8 per nm² at 2.71–2.86 Å, In–Zn 2.5 per nm² at 2.75–2.91 Å, In–Sn 1.3 per nm² at 2.92 Å, Hg–Sb 1.3 per nm² at 3.05 Å, In–Sb 5.0 per nm² at 3.05–3.09 Å", "structure": {"cell_A": [[6.287, 0.0, 0.0], [0.0, 12.616, 0.0], [0.0, 0.0, 48.0]], "symbols": "Sb Sb Zn Zn Sn Sn Sb Sb Sb Sb Zn Zn Sn Sn Sb Sb Sb Sb Zn Zn Sn Sn Sb Sb Sb Sb Zn Zn Sn Sn Sb Sb Sb Sb Zn Zn Sn Sn Sb Sb Sb Sb Zn Zn Sn Sn Sb Sb Sb Sb Zn Zn Sn Sn Sb Sb Hg In Hg In Hg In Hg In Hg In Hg In Hg In Hg In Hg In Hg In Hg In Hg In Hg In Hg In Hg In Hg In Hg In Hg In Hg In Hg In Hg In", "substrate_atoms": 56, "positions_from_the_learned_potential_A": [[5.5, 4.49, 6.79], [1.2, 2.34, 6.75], [2.34, 8.56, 8.87], [0.42, 0.64, 8.58], [3.28, 3.42, 8.42], [0.52, 6.52, 8.49], [1.5, 11.02, 9.66], [4.62, 7.72, 9.91], [4.75, 1.57, 10.0], [1.66, 4.73, 10.33], [6.25, 3.11, 11.53], [3.2, 6.33, 11.62], [6.22, 9.46, 11.49], [3.09, 12.53, 11.53], [4.72, 4.73, 12.95], [1.4, 1.58, 13.12], [1.74, 7.88, 13.12], [4.72, 11.04, 13.29], [3.14, 9.46, 14.69], [0.0, 0.0, 14.69], [3.14, 3.15, 14.69], [0.0, 6.31, 14.69], [1.57, 11.04, 16.09], [4.55, 7.88, 16.26], [4.88, 1.58, 16.26], [1.57, 4.73, 16.43], [0.0, 3.15, 17.83], [3.14, 6.31, 17.83], [0.0, 9.46, 17.83], [3.14, 0.0, 17.83], [4.72, 4.73, 19.24], [1.4, 1.58, 19.4], [1.74, 7.88, 19.4], [4.72, 11.04, 19.57], [3.14, 9.46, 20.98], [0.0, 0.0, 20.98], [3.14, 3.15, 20.98], [0.0, 6.31, 20.98], [1.57, 11.04, 22.38], [4.55, 7.88, 22.55], [4.88, 1.58, 22.55], [1.57, 4.73, 22.72], [0.05, 3.1, 24.08], [3.14, 6.31, 24.11], [6.27, 9.47, 24.12], [3.17, 12.59, 24.12], [4.82, 4.75, 25.38], [1.45, 1.57, 25.7], [1.69, 7.86, 25.7], [4.7, 11.02, 25.94], [2.98, 9.48, 27.33], [0.09, 12.59, 27.31], [3.29, 3.2, 27.12], [6.09, 6.41, 27.28], [4.89, 1.59, 28.86], [1.85, 5.03, 28.74], [4.26, 4.95, 41.25], [2.16, 7.05, 41.05], [1.12, 4.94, 39.28], [3.22, 2.84, 39.24], [4.26, 4.95, 37.42], [2.17, 7.05, 37.42], [1.13, 4.94, 35.58], [3.23, 2.84, 35.58], [4.3, 4.9, 33.74], [2.28, 7.03, 33.77], [0.89, 5.36, 31.86], [3.91, 2.28, 31.72], [0.72, 10.25, 28.67], [3.82, 7.36, 28.91], [2.17, 0.74, 41.25], [0.07, 2.84, 41.05], [5.32, 0.74, 39.28], [1.13, 11.25, 39.24], [2.17, 0.74, 37.42], [0.07, 2.85, 37.42], [5.32, 0.74, 35.58], [1.13, 11.25, 35.58], [2.22, 0.7, 33.64], [0.21, 2.83, 33.58], [5.83, 12.42, 31.54], [2.01, 10.8, 31.91], [4.41, 5.07, 30.71], [0.99, 2.65, 30.46], [0.07, 9.16, 41.25], [4.26, 11.26, 41.05], [3.22, 9.15, 39.28], [5.32, 7.05, 39.24], [0.07, 9.16, 37.42], [4.26, 11.26, 37.42], [3.23, 9.15, 35.58], [5.32, 7.05, 35.58], [0.15, 9.09, 33.65], [4.39, 11.21, 33.83], [4.07, 8.28, 31.82], [0.71, 8.11, 30.73], [2.22, 0.19, 29.25], [4.2, 10.46, 29.67]], "relaxed_positions_A": [[5.5, 4.49, 6.79], [1.2, 2.34, 6.75], [2.34, 8.56, 8.87], [0.42, 0.64, 8.58], [3.28, 3.42, 8.42], [0.52, 6.52, 8.49], [1.5, 11.02, 9.66], [4.62, 7.72, 9.91], [4.75, 1.57, 10.0], [1.66, 4.73, 10.33], [6.25, 3.11, 11.53], [3.2, 6.33, 11.62], [6.22, 9.46, 11.49], [3.09, 12.53, 11.53], [4.72, 4.73, 12.95], [1.4, 1.58, 13.12], [1.74, 7.88, 13.12], [4.72, 11.04, 13.29], [3.14, 9.46, 14.69], [0.0, 0.0, 14.69], [3.14, 3.15, 14.69], [0.0, 6.31, 14.69], [1.57, 11.04, 16.09], [4.55, 7.88, 16.26], [4.88, 1.58, 16.26], [1.57, 4.73, 16.43], [0.0, 3.15, 17.83], [3.14, 6.31, 17.83], [0.0, 9.46, 17.83], [3.14, 0.0, 17.83], [4.72, 4.73, 19.24], [1.4, 1.58, 19.4], [1.74, 7.88, 19.4], [4.72, 11.04, 19.57], [3.14, 9.46, 20.98], [0.0, 0.0, 20.98], [3.14, 3.15, 20.98], [0.0, 6.31, 20.98], [1.57, 11.04, 22.38], [4.55, 7.88, 22.55], [4.88, 1.58, 22.55], [1.57, 4.73, 22.72], [0.06, 3.09, 24.08], [3.14, 6.31, 24.11], [6.27, 9.48, 24.12], [3.17, 12.59, 24.14], [4.81, 4.75, 25.37], [1.44, 1.56, 25.72], [1.69, 7.87, 25.7], [4.71, 11.01, 25.96], [2.97, 9.49, 27.35], [0.06, 12.61, 27.35], [3.26, 3.23, 27.13], [6.09, 6.42, 27.27], [4.81, 1.58, 28.86], [1.86, 5.1, 28.79], [4.1, 5.05, 41.28], [2.0, 7.15, 41.07], [0.97, 5.04, 39.31], [3.06, 2.94, 39.27], [4.1, 5.05, 37.44], [2.01, 7.15, 37.44], [0.97, 5.04, 35.6], [3.07, 2.94, 35.6], [4.33, 4.86, 33.76], [2.33, 7.04, 33.79], [0.95, 5.23, 32.01], [3.83, 2.32, 31.7], [0.71, 10.17, 28.69], [3.87, 7.4, 28.9], [2.01, 0.84, 41.28], [-0.09, 2.94, 41.07], [5.16, 0.84, 39.31], [0.97, 11.35, 39.27], [2.01, 0.84, 37.44], [-0.09, 2.94, 37.44], [5.17, 0.83, 35.6], [0.97, 11.35, 35.6], [2.27, 0.67, 33.62], [0.15, 2.74, 33.63], [5.92, 12.51, 31.6], [2.01, 10.75, 31.95], [4.45, 5.14, 30.77], [0.92, 2.66, 30.43], [-0.09, 9.25, 41.28], [4.1, 11.35, 41.07], [3.06, 9.25, 39.31], [5.16, 7.14, 39.27], [-0.09, 9.25, 37.44], [4.11, 11.36, 37.44], [3.07, 9.24, 35.6], [5.17, 7.14, 35.6], [0.14, 9.07, 33.69], [4.42, 11.19, 33.8], [4.08, 8.24, 31.78], [0.72, 8.04, 30.8], [2.16, 0.14, 29.26], [4.26, 10.58, 29.72]], "largest_force_eV_per_A": 0.022}, "notes_on_the_results": {"known_limit": "Against measurements of liquid metals on crystals with a gap, this method's works of separation did worse than predicting no change. They are those of ideal, clean faces, and can be many times the measured ones, above all on diamond, SiC and nitrides. Our DFT code often warns that a k-mesh, which is shifted off Γ, lacks the crystal's symmetry. For 107 bulk crystals with that warning, the HSE06 gaps were within 0.1 eV of VASP's. Its effect on the slabs is untested. ", "warnings": ["ZnSnSb₂'s bare levels, and so the dipole, are those of its partly filled plane, and may be far from a real surface's. So may the line-up, where the crystals hardly bond.", "r²SCAN all but closes ZnSnSb₂'s gap, so its edges are less sure.", "The joined cell has rearranged, moving an atom of In in HgIn by 2.3 Å, and another search could end elsewhere.", "The crystals have begun to react or mix, and the values include that. These atoms have lost at least half of their shortest bonds to their own crystal, and are bonded to the other: 1 In of HgIn (from Hg to Zn).", "Alone, the slab of ZnSnSb₂ has rearranged, moving an atom of Zn by 1.3 Å. Its bare levels are that slab's, and the work is measured against it.", "In the joined cell, through much of the slab of HgIn, some distances between neighbours have changed by about 0.6 Å beyond any strain, so it may no longer have the structure that is named."]}, "run_times": ["structure search with the learned potential PET-MAD and D3 (98 atoms): 159 s on 16 vCPUs (Intel Xeon).", "r²SCAN+rVV10 potentials and edges of a bulk crystal in our DFT code (8 atoms): 10 s on 16 vCPUs (AMD EPYC).", "HSE06 band edges of a bulk crystal in our DFT code (8 atoms): 34 s on 16 vCPUs (Intel Xeon).", "r²SCAN+rVV10 relaxation of a slab in our DFT code, 3 runs (42 to 98 atoms): 114 to 540 s each on 16 vCPUs (Intel Xeon).", "r²SCAN+rVV10 single point of a slab in our DFT code (98 atoms): 230 s on 60 vCPUs (Intel Xeon).", "r²SCAN+rVV10 single point of a slab in our DFT code, 2 runs (42 to 56 atoms): 140 to 177 s each on 16 vCPUs (Intel Xeon)."]}